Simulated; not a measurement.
{"material": "Fm-3m PbSe(110) on F-43m SiGe(110)", "family": "junctions of semiconductors and insulators", "design": {"substrate": "SiGe", "film": "PbSe", "fit": 1}, "method": "One abrupt interface between two stoichiometric slabs in vacuum, at 0 K, with the film strained to the substrate. Indices are on the axes of each space group's standard setting. Each crystal was relaxed beforehand in r²SCAN+rVV10 in VASP. The learned potential PET-MAD ranked its faces and endings, and with D3 chose the arrangement, and but for magnetic metals and some other magnets set the film's thinning and inner displacements and each slab's far face, which DFT holds as they are. r²SCAN+rVV10 in our DFT code (PAW, 480 eV, dipole correction) relaxed up to 6 Å on each side of the interface, and the same atoms of each slab alone, for up to three pairs of endings. The values are those of the pair with the highest work of separation less the cost of its two cuts, which is the potential's less what the bare slabs gain in DFT. Band edges are those of the unstrained bulk crystals in HSE06, plus any spin–orbit shift, lined up by the atoms' potentials in each slab's middle, and followed to the interface along any field there. The spin–orbit shifts of PbSe are HSE06's own, on that build. They're how far the whole zone's edges move, against the mean potential, when the coupling is turned on. The spin–orbit shifts of SiGe are from r²SCAN in VASP. A bare slab's levels follow its field only until a band edge reaches the Fermi level, but the dipole follows it all the way, as the joined cell's levels do.", "check_against_measurements": {"summary": "The valence offsets were compared with published measurements on 103 pairs, whatever face was measured, and the conduction offsets on 40, many of them derived from measured gaps. They were 0.91 and 0.93 eV off (root mean square). Half of the valence offsets were within 0.38 eV, but 19 missed by over 1 eV, and the worst by 3.9 eV. Sorted afterwards, those with a face that is said to be made neutral by a partly filled plane, or with a warning of a field, did no better than predicting no change, and those with a gap of over 6 eV were about 1.2 eV off. The work and the dipole are unchecked. About a fifth of the library was added after this comparison: most of its magnets, ordered alloys and semimetals, every crystal of over 24 atoms, and those with Pr, Nd or a noble gas.", "properties": {"valence offset": {"bar": "missed, with a mean error in a change of 0.92 eV, against a bar of 0.35 and 1.76 for predicting no change", "least_change_taken_as_resolved": "0.95 eV"}, "conduction offset": {"bar": "missed, with a mean error in a change of 0.70 eV, against a bar of 0.35 and 1.42 for predicting no change", "least_change_taken_as_resolved": "0.95 eV"}}}, "known_limit": "Our DFT code often warns that a k-mesh, which is shifted off Γ, lacks the crystal's symmetry. For 107 bulk crystals with that warning, the HSE06 gaps were within 0.1 eV of VASP's. Its effect on the slabs is untested.", "warnings": ["Nothing tests how far the two crystals would react in time, or whether this interface could be grown. Other faces, endings or oxygen contents can give very different values."], "caution": "Some of these results are doubtful; see the notes after them.", "substrate": {"formula": "SiGe", "space_group": "F-43m", "lattice_lengths_A": [5.53, 5.53, 5.53], "face": "(110)", "cells_in_the_ending": 1, "outer_planes_before_relaxing": "SiGe, SiGe at 2.0 Å", "on_the_relaxed_bare_face": "each element's outermost atom lies at a depth of 0.0 Å for Ge and 0.8 Å for Si", "hse06_gap_eV": 1.01, "r2scan_rvv10_gap_without_spin_orbit_coupling_eV": 0.72, "spin_orbit_coupling_included": true, "bare_ionisation_energy_eV": 5.16, "bare_electron_affinity_eV": 4.15}, "film": {"formula": "PbSe", "space_group": "Fm-3m", "lattice_lengths_A": [6.145, 6.145, 6.145], "face": "(110)", "cells_in_the_ending": 1, "outer_planes_before_relaxing": "PbSe, PbSe at 2.2 Å", "on_the_relaxed_bare_face": "each element's outermost atom lies at a depth of 0.0 Å for Se and 0.0 Å for Pb", "note": "The lattice lengths are the unstrained crystal's, and the bare levels the strained film's.", "hse06_gap_eV": 0.15, "r2scan_rvv10_gap_without_spin_orbit_coupling_eV": 0.57, "spin_orbit_coupling_included": true, "bare_ionisation_energy_eV": 4.69, "bare_electron_affinity_eV": 4.54}, "fit": "3 cells of PbSe(110) on 4 of SiGe(110), with [1-1-2] along [1-10], in 86.5 Å² and 170 atoms; the film is strained by +3.9% and +3.9% in the plane and −3.3% along its normal", "values": {"valence_offset_eV": -0.24, "conduction_offset_eV": -1.09, "work_of_separation_J_per_m2": 1.16, "shortest_distance_across_A": 2.31, "interface_dipole_eV": -0.64, "alignment": "a broken gap (type III), with the lower conduction edge in PbSe and the higher valence edge in SiGe"}, "standard_errors": {}, "definitions": {"valence_offset_eV": "The film's valence edge less the substrate's.", "conduction_offset_eV": "The film's conduction edge less the substrate's.", "work_of_separation_J_per_m2": "The energy to part the interface into two relaxed slabs, with the film still strained.", "shortest_distance_across_A": "The shortest distance between an atom of the substrate and one of the film.", "interface_dipole_eV": "How far joining raises the film's levels against the substrate's, from where a common vacuum level puts them."}, "search": ["the learned potential PET-MAD, with D3's dispersion, relaxed 32 placings, and has a work of separation of 1.13 J/m² for this one", "SiGe ends, before relaxing and in one cell of its face, in SiGe, SiGe at 2.0 Å", "PbSe ends, before relaxing and in one cell of its face, in PbSe, PbSe at 2.2 Å", "the far face of SiGe, away from the interface, is capped with hydrogen, which the count of atoms includes"], "other_endings": [], "bonding": "shortest distance across 2.31 Å (Se–Si, the film's atom first); contacts within 1.17 times their covalent radii and 0.7 Å of both atoms' shortest: Se–Si 2.3 per nm² at 2.31–2.32 Å, Se–Ge 1.2 per nm² at 2.44 Å, Pb–Si 2.3 per nm² at 2.81–2.93 Å, Pb–Ge 3.5 per nm² at 2.86–2.98 Å", "structure": {"cell_A": [[7.821, 0.0, 0.0], [0.0, 11.061, 0.0], [0.0, 0.0, 60.48]], "symbols": "Ge Si Ge Si Ge Si Ge Si Ge Si Ge Si Ge Si Ge Si Ge Si Ge Si Ge Si Ge Si H H Ge Si Ge Si Ge Si Ge Si Ge Si Ge Si Ge Si Ge Si Ge Si Ge Si Ge Si Ge Si H H Ge Si Ge Si Ge Si Ge Si Ge Si Ge Si Ge Si Ge Si Ge Si Ge Si Ge Si Ge Si H H Ge Si Ge Si Ge Si Ge Si Ge Si Ge Si Ge Si Ge Si Ge Si Ge Si Ge Si Ge Si H H Pb Se Pb Se Pb Se Pb Se Pb Se Pb Se Pb Se Pb Se Pb Se Pb Se Pb Se Pb Se Pb Se Pb Se Pb Se Pb Se Pb Se Pb Se Pb Se Pb Se Pb Se Pb Se Pb Se Pb Se Pb Se Pb Se Pb Se Pb Se Pb Se Pb Se Pb Se Pb Se Pb Se", "substrate_atoms": 104, "positions_from_the_learned_potential_A": [[1.96, 2.75, 8.44], [3.92, 1.4, 8.42], [0.01, 0.0, 10.36], [1.96, 4.15, 10.35], [1.96, 2.77, 12.31], [0.0, 1.38, 12.31], [0.0, 0.0, 14.26], [1.96, 4.15, 14.26], [1.96, 2.77, 16.22], [0.0, 1.38, 16.22], [0.0, 5.53, 18.17], [1.96, 4.15, 18.17], [1.96, 2.77, 20.13], [0.0, 1.38, 20.13], [0.0, 0.0, 22.08], [1.96, 4.15, 22.08], [1.96, 2.77, 24.04], [0.0, 1.38, 24.04], [7.81, 0.04, 26.04], [1.95, 4.09, 26.06], [1.97, 2.69, 28.06], [7.81, 1.34, 28.11], [0.06, 10.8, 30.01], [1.94, 4.27, 29.87], [1.96, 3.64, 7.18], [3.92, 0.52, 7.21], [1.96, 8.28, 8.44], [3.92, 6.93, 8.42], [0.01, 5.53, 10.36], [1.96, 9.68, 10.35], [1.96, 8.3, 12.31], [0.0, 6.91, 12.31], [0.0, 5.53, 14.26], [1.96, 9.68, 14.26], [1.96, 8.3, 16.22], [0.0, 6.91, 16.22], [0.0, 11.06, 18.17], [1.96, 9.68, 18.17], [1.96, 8.3, 20.13], [0.0, 6.91, 20.13], [0.0, 5.53, 22.08], [1.96, 9.68, 22.08], [1.96, 8.3, 24.04], [0.0, 6.91, 24.04], [0.02, 5.52, 25.99], [1.93, 9.71, 25.98], [1.97, 8.35, 27.93], [7.82, 6.95, 27.92], [7.76, 5.54, 29.81], [2.17, 9.6, 29.98], [1.96, 9.17, 7.18], [3.92, 6.05, 7.21], [5.87, 2.75, 8.44], [0.01, 1.4, 8.42], [3.92, 0.0, 10.36], [5.87, 4.15, 10.35], [5.87, 2.77, 12.31], [3.91, 1.38, 12.31], [3.91, 0.0, 14.26], [5.87, 4.15, 14.26], [5.87, 2.77, 16.22], [3.91, 1.38, 16.22], [3.91, 5.53, 18.17], [5.87, 4.15, 18.17], [5.87, 2.77, 20.13], [3.91, 1.38, 20.13], [3.91, 0.0, 22.08], [5.87, 4.15, 22.08], [5.87, 2.77, 24.04], [3.91, 1.38, 24.04], [3.9, 0.01, 25.99], [5.89, 4.12, 26.02], [5.85, 2.77, 28.01], [3.93, 1.33, 27.98], [3.99, 0.14, 30.05], [5.76, 4.17, 29.98], [5.87, 3.64, 7.18], [0.01, 0.52, 7.21], [5.87, 8.28, 8.44], [0.01, 6.93, 8.42], [3.92, 5.53, 10.36], [5.87, 9.68, 10.35], [5.87, 8.3, 12.31], [3.91, 6.91, 12.31], [3.91, 5.53, 14.26], [5.87, 9.68, 14.26], [5.87, 8.3, 16.22], [3.91, 6.91, 16.22], [3.91, 11.06, 18.17], [5.87, 9.68, 18.17], [5.87, 8.3, 20.13], [3.91, 6.91, 20.13], [3.91, 5.53, 22.08], [5.87, 9.68, 22.08], [5.87, 8.3, 24.04], [3.91, 6.91, 24.04], [3.91, 5.48, 25.96], [5.86, 9.7, 25.98], [5.84, 8.28, 27.88], [3.88, 6.92, 27.84], [3.86, 5.66, 29.83], [5.8, 9.63, 29.85], [5.87, 9.17, 7.18], [0.01, 6.05, 7.21], [1.92, 9.77, 53.25], [4.88, 7.67, 53.3], [6.05, 9.61, 51.43], [3.44, 0.39, 51.41], [2.04, 9.69, 49.06], [4.93, 7.64, 49.07], [6.09, 9.58, 47.03], [3.49, 0.36, 47.03], [2.18, 9.58, 44.93], [4.79, 7.74, 44.93], [6.09, 9.58, 42.83], [3.49, 0.36, 42.83], [2.18, 9.58, 40.73], [4.79, 7.74, 40.73], [6.09, 9.58, 38.63], [3.49, 0.36, 38.63], [2.29, 9.58, 36.4], [4.72, 7.73, 36.42], [6.27, 9.74, 34.2], [3.48, 0.35, 34.42], [2.95, 7.56, 31.74], [5.7, 8.23, 31.69], [4.53, 2.39, 53.25], [7.48, 0.3, 53.3], [0.84, 2.24, 51.43], [6.05, 4.08, 51.41], [4.65, 2.31, 49.06], [7.54, 0.26, 49.07], [0.88, 2.21, 47.03], [6.09, 4.05, 47.03], [4.79, 2.21, 44.93], [7.4, 0.36, 44.93], [0.88, 2.21, 42.83], [6.09, 4.05, 42.83], [4.79, 2.21, 40.73], [7.4, 0.36, 40.73], [0.88, 2.21, 38.63], [6.09, 4.05, 38.63], [4.83, 2.09, 36.44], [7.37, 0.41, 36.53], [1.13, 1.98, 34.39], [5.95, 4.1, 34.47], [4.89, 2.23, 32.0], [7.42, 0.7, 32.2], [7.14, 6.08, 53.25], [2.27, 3.99, 53.3], [3.44, 5.93, 51.43], [0.84, 7.77, 51.41], [7.25, 6.0, 49.06], [2.32, 3.95, 49.07], [3.49, 5.9, 47.03], [0.88, 7.74, 47.03], [7.4, 5.9, 44.93], [2.18, 4.05, 44.93], [3.49, 5.9, 42.83], [0.88, 7.74, 42.83], [7.4, 5.9, 40.73], [2.18, 4.05, 40.73], [3.49, 5.9, 38.63], [0.88, 7.74, 38.63], [7.38, 5.96, 36.53], [2.15, 4.14, 36.46], [3.57, 5.76, 34.55], [0.72, 7.85, 34.48], [7.6, 5.76, 32.64], [2.08, 3.74, 32.15]], "relaxed_positions_A": [[1.96, 2.75, 8.44], [3.92, 1.4, 8.42], [0.01, 0.0, 10.36], [1.96, 4.15, 10.35], [1.96, 2.77, 12.31], [0.0, 1.38, 12.31], [0.0, 0.0, 14.26], [1.96, 4.15, 14.26], [1.96, 2.77, 16.22], [0.0, 1.38, 16.22], [0.0, 5.53, 18.17], [1.96, 4.15, 18.17], [1.96, 2.77, 20.13], [0.0, 1.38, 20.13], [0.0, 0.0, 22.08], [1.96, 4.15, 22.08], [1.96, 2.77, 24.04], [0.0, 1.38, 24.04], [7.81, 0.04, 26.04], [1.95, 4.11, 26.04], [1.98, 2.69, 28.02], [7.83, 1.35, 28.1], [0.09, 10.81, 29.98], [1.93, 4.25, 29.87], [1.96, 3.64, 7.18], [3.92, 0.52, 7.21], [1.96, 8.28, 8.44], [3.92, 6.93, 8.42], [0.01, 5.53, 10.36], [1.96, 9.68, 10.35], [1.96, 8.3, 12.31], [0.0, 6.91, 12.31], [0.0, 5.53, 14.26], [1.96, 9.68, 14.26], [1.96, 8.3, 16.22], [0.0, 6.91, 16.22], [0.0, 11.06, 18.17], [1.96, 9.68, 18.17], [1.96, 8.3, 20.13], [0.0, 6.91, 20.13], [0.0, 5.53, 22.08], [1.96, 9.68, 22.08], [1.96, 8.3, 24.04], [0.0, 6.91, 24.04], [0.01, 5.52, 26.01], [1.93, 9.7, 25.98], [1.97, 8.36, 27.95], [7.8, 6.99, 27.94], [7.62, 5.32, 29.62], [2.19, 9.61, 30.0], [1.96, 9.17, 7.18], [3.92, 6.05, 7.21], [5.87, 2.75, 8.44], [0.01, 1.4, 8.42], [3.92, 0.0, 10.36], [5.87, 4.15, 10.35], [5.87, 2.77, 12.31], [3.91, 1.38, 12.31], [3.91, 0.0, 14.26], [5.87, 4.15, 14.26], [5.87, 2.77, 16.22], [3.91, 1.38, 16.22], [3.91, 5.53, 18.17], [5.87, 4.15, 18.17], [5.87, 2.77, 20.13], [3.91, 1.38, 20.13], [3.91, 0.0, 22.08], [5.87, 4.15, 22.08], [5.87, 2.77, 24.04], [3.91, 1.38, 24.04], [3.89, 0.02, 25.99], [5.88, 4.13, 26.02], [5.86, 2.76, 28.0], [3.95, 1.32, 28.0], [4.0, 0.14, 30.08], [5.61, 4.12, 30.03], [5.87, 3.64, 7.18], [0.01, 0.52, 7.21], [5.87, 8.28, 8.44], [0.01, 6.93, 8.42], [3.92, 5.53, 10.36], [5.87, 9.68, 10.35], [5.87, 8.3, 12.31], [3.91, 6.91, 12.31], [3.91, 5.53, 14.26], [5.87, 9.68, 14.26], [5.87, 8.3, 16.22], [3.91, 6.91, 16.22], [3.91, 11.06, 18.17], [5.87, 9.68, 18.17], [5.87, 8.3, 20.13], [3.91, 6.91, 20.13], [3.91, 5.53, 22.08], [5.87, 9.68, 22.08], [5.87, 8.3, 24.04], [3.91, 6.91, 24.04], [3.91, 5.49, 25.97], [5.86, 9.71, 25.96], [5.81, 8.3, 27.87], [3.88, 6.92, 27.85], [3.8, 5.71, 29.87], [5.83, 9.66, 29.81], [5.87, 9.17, 7.18], [0.01, 6.05, 7.21], [1.95, 9.76, 53.17], [4.9, 7.67, 53.22], [6.08, 9.6, 51.35], [3.47, 0.38, 51.33], [2.07, 9.68, 48.98], [4.96, 7.63, 48.99], [6.12, 9.57, 46.95], [3.51, 0.36, 46.95], [2.21, 9.57, 44.85], [4.82, 7.73, 44.85], [6.12, 9.57, 42.75], [3.51, 0.36, 42.75], [2.21, 9.57, 40.65], [4.82, 7.73, 40.65], [6.12, 9.57, 38.55], [3.51, 0.36, 38.55], [2.32, 9.49, 36.37], [4.76, 7.71, 36.34], [6.28, 9.68, 34.09], [3.5, 0.26, 34.38], [3.08, 7.67, 31.83], [5.86, 8.16, 31.57], [4.56, 2.38, 53.17], [7.51, 0.29, 53.22], [0.86, 2.23, 51.35], [6.08, 4.07, 51.33], [4.68, 2.3, 48.98], [7.57, 0.25, 48.99], [0.91, 2.2, 46.95], [6.12, 4.04, 46.95], [4.82, 2.2, 44.85], [7.43, 0.36, 44.85], [0.91, 2.2, 42.75], [6.12, 4.04, 42.75], [4.82, 2.2, 40.65], [7.43, 0.36, 40.65], [0.91, 2.2, 38.55], [6.12, 4.04, 38.55], [4.84, 2.0, 36.41], [7.37, 0.37, 36.44], [1.14, 1.92, 34.4], [6.15, 4.22, 34.25], [4.87, 2.14, 32.06], [7.43, 0.68, 32.19], [7.17, 6.07, 53.17], [2.3, 3.98, 53.22], [3.47, 5.92, 51.35], [0.86, 7.76, 51.33], [7.28, 5.99, 48.98], [2.35, 3.94, 48.99], [3.51, 5.89, 46.95], [0.91, 7.73, 46.95], [7.43, 5.89, 44.85], [2.21, 4.04, 44.85], [3.51, 5.89, 42.75], [0.91, 7.73, 42.75], [7.43, 5.89, 40.65], [2.21, 4.04, 40.65], [3.51, 5.89, 38.55], [0.91, 7.73, 38.55], [7.48, 5.9, 36.48], [2.18, 4.1, 36.4], [3.65, 5.77, 34.47], [0.79, 7.78, 34.43], [7.79, 5.71, 32.57], [2.08, 3.65, 32.12]], "largest_force_eV_per_A": 0.026}, "notes_on_the_results": {"warnings": ["Alone, the slab of SiGe has states deep in its gap, as a face that isn't fully reconstructed does. Its bare levels, the dipole and the work may therefore be far from a real surface's, and so may the line-up where the crystals hardly bond.", "Spin–orbit coupling may close or invert PbSe's gap, so its edges may be out by a few tenths of an eV.", "The gap is broken only by edges that were corrected afterwards, with no charge allowed to follow.", "The joined cell has rearranged, moving an atom of Pb in PbSe by 2.1 Å, and another search could end elsewhere.", "The crystals have begun to react or mix, and the values include that. These atoms have lost at least half of their shortest bonds to their own crystal, and are bonded to the other: 1 Pb of PbSe (from Se to Si).", "The comparison with measurements had no search of the whole zone, and took every spin–orbit shift from r²SCAN, so it doesn't test how the edges of PbSe are found here."]}, "run_times": ["structure search with the learned potential PET-MAD and D3 (170 atoms): 306 s on 16 vCPUs (AMD EPYC).", "r²SCAN+rVV10 potentials and edges of a bulk crystal in our DFT code, 2 runs (2 atoms): 3 to 4 s each on 16 vCPUs (AMD EPYC).", "HSE06 band edges of a bulk crystal in our DFT code, 2 runs (2 atoms): 4 to 6 s each on 16 vCPUs (AMD EPYC).", "r²SCAN+rVV10 relaxation of a slab in our DFT code, 3 runs (66 to 170 atoms): 54 to 1,367 s each on 16 vCPUs (AMD EPYC, Intel Xeon).", "r²SCAN+rVV10 single point of a slab in our DFT code, 3 runs (66 to 170 atoms): 114 to 356 s each on 16 vCPUs (Intel Xeon).", "HSE06 band edges of SiGe, at listed points and over the zone, in our DFT code (2 atoms): 6 s on 16 vCPUs (AMD EPYC).", "HSE06 band edges of PbSe, at listed points and over the zone, in our DFT code (2 atoms): 9 s on 16 vCPUs (Intel Xeon).", "HSE06 band edges of PbSe over the zone, without and with spin–orbit coupling, each started from r²SCAN, in our DFT code (2 atoms): 41 s on 16 vCPUs (Intel Xeon)."]}